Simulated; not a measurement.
{"material": "R-3c Al₆Ge₅(10-11) on Pbcn MgNb₂O₆(100)", "family": "junctions of semiconductors and insulators", "design": {"substrate": "MgNb2O6", "film": "Al6Ge5", "fit": 1}, "method": "One abrupt interface between two stoichiometric slabs in vacuum, at 0 K, with the film strained to the substrate. Indices are on the axes of each space group's standard setting. Each crystal was relaxed beforehand in r²SCAN+rVV10 in VASP. The learned potential PET-MAD ranked its faces and endings, and with D3 chose the arrangement, and but for magnetic metals and some other magnets set the film's thinning and inner displacements and each slab's far face, which DFT holds as they are. r²SCAN+rVV10 in our DFT code (PAW, 480 eV, dipole correction) relaxed up to 6 Å on each side of the interface, and the same atoms of each slab alone, for up to three pairs of endings. The values are those of the pair with the highest work of separation less the cost of its two cuts, which is the potential's less what the bare slabs gain in DFT. That pair's bare film is then compared, by its shape, with a table, made once beforehand, of the substrates that this library's calculations relaxed for the same cut of its face. Here the most like of them lies clearly above the lowest in a cell that tiles this one, of those with no more paired anions. So the film is also started from that lowest slab, strained to fit, and relaxed and run in the same way as the search's. It ends 0.34 J/m² lower, so the work of separation, the film's bare levels and the dipole are that film's. The field that carries the film's band edges to the interface in the joined cell is still fitted with the search's own film. Band edges are those of the unstrained bulk crystals in HSE06, plus any spin–orbit shift, lined up by the atoms' potentials in each slab's middle, and followed to the interface along any field there. The spin–orbit shifts of MgNb₂O₆ and Al₆Ge₅ are from r²SCAN in VASP.", "check_against_measurements": {"summary": "The valence offsets were compared with published measurements on 103 pairs, whatever face was measured, and the conduction offsets on 40, many of them derived from measured gaps. They were 0.91 and 0.93 eV off (root mean square). Half of the valence offsets were within 0.38 eV, but 19 missed by over 1 eV, and the worst by 3.9 eV. Sorted afterwards, those with a face that is said to be made neutral by a partly filled plane, or with a warning of a field, did no better than predicting no change, and those with a gap of over 6 eV were about 1.2 eV off. The work and the dipole are unchecked. About a fifth of the library was added after this comparison: most of its magnets, ordered alloys and semimetals, every crystal of over 24 atoms, and those with Pr, Nd or a noble gas.", "properties": {"valence offset": {"bar": "missed, with a mean error in a change of 0.92 eV, against a bar of 0.35 and 1.76 for predicting no change", "least_change_taken_as_resolved": "0.95 eV"}, "conduction offset": {"bar": "missed, with a mean error in a change of 0.70 eV, against a bar of 0.35 and 1.42 for predicting no change", "least_change_taken_as_resolved": "0.95 eV"}}}, "warnings": ["Only those faces of MgNb₂O₆ that have small cells were tried, so it may have one of lower energy.", "Nothing tests how far the two crystals would react in time, or whether this interface could be grown. Other faces, endings or oxygen contents can give very different values."], "caution": "Some of these results are doubtful; see the notes after them.", "substrate": {"formula": "MgNb2O6", "space_group": "Pbcn", "lattice_lengths_A": [14.157, 5.684, 5.014], "face": "(100)", "cells_in_the_ending": 1, "outer_planes_before_relaxing": "Mg, O₄ at 1.2 Å, Nb₂ at 2.3 Å (the cut goes through a plane of Mg₂, and leaves it partly filled, with Mg)", "on_the_relaxed_bare_face": "each element's outermost atom lies at a depth of 0.0 Å for Mg, 0.4 Å for O and 1.5 Å for Nb", "hse06_gap_eV": 5.18, "r2scan_rvv10_gap_without_spin_orbit_coupling_eV": 4.09, "spin_orbit_coupling_included": true, "bare_ionisation_energy_eV": 6.73, "bare_electron_affinity_eV": 1.55}, "film": {"formula": "Al6Ge5", "space_group": "R-3c", "lattice_lengths_A": [11.421, 11.421, 11.629], "face": "(10-11)", "cells_in_the_ending": 1, "outer_planes_before_relaxing": "Al, AlGe at 0.8 Å, AlGe at 1.3 Å, Ge at 2.0 Å (the cut goes through a plane of Al₂, and leaves it partly filled, with Al)", "on_the_relaxed_bare_face": "each element's outermost atom lies at a depth of 0.0 Å for Ge and 0.3 Å for Al", "note": "The lattice lengths are the unstrained crystal's, and the bare levels the strained film's.", "hse06_gap_eV": 0.79, "r2scan_rvv10_gap_without_spin_orbit_coupling_eV": 0.7, "spin_orbit_coupling_included": true, "bare_ionisation_energy_eV": 4.66, "bare_electron_affinity_eV": 3.88}, "fit": "1 cell of Al₆Ge₅(10-11) on 2 of MgNb₂O₆(100), with [1-10-1] along [01-1], in 57.0 Å² and 174 atoms; the film is strained by −0.5% and −1.5% in the plane and +1.0% along its normal", "values": {"valence_offset_eV": 4.19, "conduction_offset_eV": -0.21, "work_of_separation_J_per_m2": 1.19, "shortest_distance_across_A": 1.78, "interface_dipole_eV": 2.12, "alignment": "straddling (type I), with the lower conduction edge in Al₆Ge₅ and the higher valence edge in Al₆Ge₅"}, "standard_errors": {}, "definitions": {"valence_offset_eV": "The film's valence edge less the substrate's.", "conduction_offset_eV": "The film's conduction edge less the substrate's.", "work_of_separation_J_per_m2": "The energy to part the interface into two relaxed slabs, with the film still strained.", "shortest_distance_across_A": "The shortest distance between an atom of the substrate and one of the film.", "interface_dipole_eV": "How far joining raises the film's levels against the substrate's, from where a common vacuum level puts them."}, "search": ["the learned potential PET-MAD, with D3's dispersion, relaxed 32 placings, and has a work of separation of 1.75 J/m² for this one, against its own bare slabs", "MgNb₂O₆ ends, before relaxing and in one cell of its face, in Mg, O₄ at 1.2 Å, Nb₂ at 2.3 Å (the cut goes through a plane of Mg₂, and leaves it partly filled, with Mg)", "Al₆Ge₅ ends, before relaxing and in one cell of its face, in Al, AlGe at 0.8 Å, AlGe at 1.3 Å, Ge at 2.0 Å (the cut goes through a plane of Al₂, and leaves it partly filled, with Al)"], "other_endings": [], "bonding": "shortest distance across 1.78 Å (Al–O, the film's atom first); contacts within 1.17 times their covalent radii and 0.7 Å of both atoms' shortest: Al–O 5.3 per nm² at 1.78–1.79 Å, Ge–Mg 3.5 per nm² at 2.60–2.65 Å", "structure": {"cell_A": [[5.014, 5.684, 0.0], [-5.014, 5.684, 0.0], [0.0, 0.0, 57.6]], "symbols": "Mg O O O O Nb Nb O O O O Nb Nb O O O O Mg Mg O O O O Nb Nb O O O O Nb Nb O O O O Mg Mg O O O O Nb Nb O O O O Nb Nb O O O O Mg Mg O O O O Nb Nb O O O O Nb Nb O O O O Mg Mg O O O O Nb Nb O O O O Nb Nb O O O O Mg Mg O O O O Nb Nb O O O O Nb Nb O O O O Mg Al Al Ge Ge Al Ge Al Ge Ge Al Al Al Al Ge Ge Al Ge Al Ge Ge Al Al Al Al Ge Ge Al Ge Al Ge Ge Al Al Al Al Ge Ge Al Ge Al Ge Ge Al Al Al Al Ge Ge Al Ge Al Ge Ge Al Al Al Al Ge Ge Al Ge Al Ge Ge Al Al", "substrate_atoms": 108, "positions_from_the_learned_potential_A": [[-1.02, 9.82, 6.88], [-1.82, 8.12, 7.22], [0.67, 3.43, 7.39], [0.05, 0.31, 7.44], [2.66, 5.32, 7.5], [-1.31, 6.88, 8.38], [1.22, 4.66, 8.56], [-2.96, 6.49, 9.62], [-0.44, 10.65, 9.7], [-0.4, 7.83, 9.84], [2.13, 3.56, 9.88], [1.23, 1.8, 11.07], [-1.26, 9.57, 11.08], [-2.15, 7.93, 11.98], [0.36, 3.44, 11.98], [0.44, 0.64, 12.21], [2.95, 5.04, 12.21], [-1.25, 6.62, 13.33], [1.25, 4.75, 13.33], [-0.44, 10.72, 14.45], [-2.95, 6.33, 14.45], [2.15, 3.44, 14.67], [-0.36, 7.93, 14.67], [-1.24, 9.57, 15.58], [1.26, 1.79, 15.58], [0.4, 3.54, 16.78], [-2.1, 7.82, 16.78], [2.91, 4.98, 16.95], [0.4, 0.7, 16.95], [1.26, 4.64, 18.15], [-1.24, 6.73, 18.15], [-0.36, 10.77, 19.06], [-2.87, 6.28, 19.06], [2.07, 3.49, 19.28], [-0.44, 7.88, 19.28], [1.25, 1.9, 20.41], [-1.25, 9.46, 20.41], [-2.07, 7.88, 21.53], [0.44, 3.49, 21.53], [0.36, 0.6, 21.75], [2.87, 5.08, 21.75], [-1.28, 6.7, 22.61], [1.24, 4.65, 22.63], [-2.91, 6.39, 23.91], [-0.4, 10.66, 23.88], [-0.44, 7.84, 24.05], [2.07, 3.52, 24.04], [1.28, 1.83, 25.22], [-1.23, 9.49, 25.18], [-2.22, 8.04, 26.14], [0.3, 3.4, 26.14], [0.39, 0.74, 26.58], [3.07, 5.11, 26.37], [1.29, 4.68, 27.22], [-1.02, 4.14, 6.88], [-1.82, 2.43, 7.22], [0.67, 9.11, 7.39], [0.05, 5.99, 7.44], [-2.35, 5.32, 7.5], [3.71, 6.88, 8.38], [-3.79, 4.66, 8.56], [2.06, 6.49, 9.62], [-0.44, 4.96, 9.7], [-0.4, 2.15, 9.84], [-2.89, 3.56, 9.88], [1.23, 7.49, 11.07], [-1.26, 3.89, 11.08], [2.87, 7.93, 11.98], [0.36, 9.13, 11.98], [0.44, 6.33, 12.21], [-2.07, 5.04, 12.21], [3.76, 6.62, 13.33], [-3.76, 4.75, 13.33], [-0.44, 5.04, 14.45], [2.07, 6.33, 14.45], [-2.87, 3.44, 14.67], [-0.36, 2.24, 14.67], [-1.24, 3.89, 15.58], [1.26, 7.48, 15.58], [0.4, 9.23, 16.78], [2.91, 7.82, 16.78], [-2.1, 4.98, 16.95], [0.4, 6.39, 16.95], [-3.75, 4.64, 18.15], [3.77, 6.73, 18.15], [-0.36, 5.08, 19.06], [2.15, 6.28, 19.06], [-2.95, 3.49, 19.28], [-0.44, 2.2, 19.28], [1.25, 7.59, 20.41], [-1.25, 3.78, 20.41], [2.95, 7.88, 21.53], [0.44, 9.17, 21.53], [0.36, 6.28, 21.75], [-2.15, 5.08, 21.75], [3.75, 6.74, 22.65], [-3.79, 4.64, 22.64], [2.11, 6.39, 23.88], [-0.39, 5.02, 23.88], [-0.4, 2.13, 24.05], [-2.92, 3.53, 24.03], [1.18, 7.44, 25.2], [-1.29, 3.93, 25.18], [2.88, 7.89, 26.17], [0.37, 9.13, 26.16], [0.57, 6.28, 26.38], [-2.06, 5.01, 26.37], [-3.72, 4.8, 27.31], [2.0, 6.44, 50.39], [0.94, 10.11, 50.25], [3.45, 4.51, 50.72], [-1.95, 2.99, 50.38], [-2.51, 8.33, 49.42], [-0.43, 6.83, 49.54], [1.39, 8.2, 48.41], [0.09, 2.92, 48.77], [-3.9, 5.07, 47.86], [3.58, 4.9, 48.14], [0.44, 5.17, 47.72], [-1.88, 6.44, 47.34], [-0.22, 1.32, 46.85], [2.24, 6.58, 46.61], [-2.05, 8.77, 46.44], [1.85, 9.14, 45.99], [-1.11, 4.73, 45.54], [1.01, 3.5, 44.92], [-0.18, 8.71, 44.72], [0.44, 1.02, 44.41], [2.86, 6.9, 44.19], [-0.22, 6.42, 43.75], [-2.68, 5.27, 43.53], [-0.75, 10.49, 43.08], [1.68, 4.99, 42.87], [2.31, 8.67, 42.54], [1.12, 2.51, 42.37], [-1.78, 6.97, 41.74], [0.34, 8.19, 41.11], [-0.83, 3.0, 40.92], [-0.21, 10.68, 40.6], [2.22, 4.79, 40.39], [-0.86, 5.28, 39.95], [-3.33, 6.42, 39.72], [3.62, 6.9, 39.28], [1.03, 6.7, 39.06], [1.67, 3.01, 38.74], [0.48, 9.19, 38.56], [-2.41, 4.73, 37.93], [-0.29, 3.5, 37.31], [-1.48, 8.71, 37.11], [-0.86, 1.02, 36.8], [1.56, 6.9, 36.58], [-1.52, 6.42, 36.14], [-3.98, 5.27, 35.92], [2.97, 4.8, 35.47], [0.37, 4.99, 35.26], [1.01, 8.67, 34.93], [-0.18, 2.51, 34.76], [-3.11, 6.93, 34.09], [-1.0, 8.2, 33.56], [-2.13, 3.01, 33.3], [3.53, 5.04, 33.06], [0.79, 4.68, 32.82], [-2.25, 5.26, 32.2], [0.38, 0.71, 31.92], [2.14, 6.74, 31.87], [-0.4, 6.75, 31.54], [0.54, 3.03, 31.0], [-0.88, 9.32, 31.0], [-3.75, 4.63, 29.97], [-1.83, 3.05, 30.5], [2.29, 3.65, 29.39], [2.74, 6.25, 29.35], [0.71, 7.72, 29.51], [3.71, 6.63, 27.09]], "relaxed_positions_A": [[-1.02, 9.82, 6.88], [-1.82, 8.12, 7.22], [0.67, 3.43, 7.39], [0.05, 0.31, 7.44], [2.66, 5.32, 7.5], [-1.31, 6.88, 8.38], [1.22, 4.66, 8.56], [-2.96, 6.49, 9.62], [-0.44, 10.65, 9.7], [-0.4, 7.83, 9.84], [2.13, 3.56, 9.88], [1.23, 1.8, 11.07], [-1.26, 9.57, 11.08], [-2.15, 7.93, 11.98], [0.36, 3.44, 11.98], [0.44, 0.64, 12.21], [2.95, 5.04, 12.21], [-1.25, 6.62, 13.33], [1.25, 4.75, 13.33], [-0.44, 10.72, 14.45], [-2.95, 6.33, 14.45], [2.15, 3.44, 14.67], [-0.36, 7.93, 14.67], [-1.24, 9.57, 15.58], [1.26, 1.79, 15.58], [0.4, 3.54, 16.78], [-2.1, 7.82, 16.78], [2.91, 4.98, 16.95], [0.4, 0.7, 16.95], [1.26, 4.64, 18.15], [-1.24, 6.73, 18.15], [-0.36, 10.77, 19.06], [-2.87, 6.28, 19.06], [2.07, 3.49, 19.28], [-0.44, 7.88, 19.28], [1.25, 1.9, 20.41], [-1.25, 9.46, 20.41], [-2.07, 7.88, 21.53], [0.44, 3.49, 21.53], [0.36, 0.6, 21.75], [2.87, 5.08, 21.75], [-1.27, 6.69, 22.62], [1.26, 4.63, 22.67], [-2.92, 6.38, 23.9], [-0.4, 10.67, 23.87], [-0.48, 7.79, 24.07], [2.08, 3.53, 24.05], [1.3, 1.82, 25.25], [-1.18, 9.47, 25.19], [-2.21, 8.02, 26.16], [0.32, 3.41, 26.15], [0.41, 0.74, 26.58], [3.11, 5.08, 26.39], [1.33, 4.66, 27.25], [-1.02, 4.14, 6.88], [-1.82, 2.43, 7.22], [0.67, 9.11, 7.39], [0.05, 5.99, 7.44], [-2.35, 5.32, 7.5], [3.71, 6.88, 8.38], [-3.79, 4.66, 8.56], [2.06, 6.49, 9.62], [-0.44, 4.96, 9.7], [-0.4, 2.15, 9.84], [-2.89, 3.56, 9.88], [1.23, 7.49, 11.07], [-1.26, 3.89, 11.08], [2.87, 7.93, 11.98], [0.36, 9.13, 11.98], [0.44, 6.33, 12.21], [-2.07, 5.04, 12.21], [3.76, 6.62, 13.33], [-3.76, 4.75, 13.33], [-0.44, 5.04, 14.45], [2.07, 6.33, 14.45], [-2.87, 3.44, 14.67], [-0.36, 2.24, 14.67], [-1.24, 3.89, 15.58], [1.26, 7.48, 15.58], [0.4, 9.23, 16.78], [2.91, 7.82, 16.78], [-2.1, 4.98, 16.95], [0.4, 6.39, 16.95], [-3.75, 4.64, 18.15], [3.77, 6.73, 18.15], [-0.36, 5.08, 19.06], [2.15, 6.28, 19.06], [-2.95, 3.49, 19.28], [-0.44, 2.2, 19.28], [1.25, 7.59, 20.41], [-1.25, 3.78, 20.41], [2.95, 7.88, 21.53], [0.44, 9.17, 21.53], [0.36, 6.28, 21.75], [-2.15, 5.08, 21.75], [3.74, 6.74, 22.68], [-3.79, 4.65, 22.66], [2.12, 6.39, 23.86], [-0.39, 5.0, 23.87], [-0.39, 2.12, 24.04], [-2.91, 3.54, 24.03], [1.17, 7.47, 25.22], [-1.29, 3.92, 25.2], [2.92, 7.88, 26.16], [0.41, 9.11, 26.23], [0.61, 6.28, 26.4], [-2.05, 5.0, 26.39], [-3.7, 4.8, 27.4], [2.01, 6.43, 50.39], [0.95, 10.1, 50.25], [3.46, 4.49, 50.73], [-1.94, 2.98, 50.38], [-2.5, 8.31, 49.42], [-0.42, 6.81, 49.54], [1.4, 8.19, 48.41], [0.1, 2.91, 48.78], [-3.89, 5.06, 47.86], [3.59, 4.89, 48.14], [0.45, 5.16, 47.73], [-1.87, 6.43, 47.34], [-0.21, 1.31, 46.86], [2.25, 6.57, 46.61], [-2.04, 8.76, 46.45], [1.86, 9.13, 45.99], [-1.1, 4.72, 45.54], [1.02, 3.49, 44.92], [-0.17, 8.7, 44.72], [0.45, 1.01, 44.41], [2.87, 6.89, 44.19], [-0.21, 6.41, 43.75], [-2.67, 5.26, 43.53], [-0.74, 10.48, 43.08], [1.68, 4.98, 42.87], [2.32, 8.66, 42.54], [1.12, 2.49, 42.37], [-1.77, 6.96, 41.74], [0.35, 8.18, 41.11], [-0.83, 2.99, 40.92], [-0.2, 10.67, 40.6], [2.23, 4.78, 40.39], [-0.85, 5.27, 39.96], [-3.32, 6.41, 39.72], [3.62, 6.89, 39.28], [1.04, 6.69, 39.07], [1.68, 3.0, 38.74], [0.49, 9.18, 38.56], [-2.4, 4.72, 37.94], [-0.28, 3.49, 37.31], [-1.47, 8.7, 37.12], [-0.85, 1.01, 36.8], [1.57, 6.89, 36.59], [-1.51, 6.41, 36.15], [-3.97, 5.26, 35.92], [2.98, 4.79, 35.48], [0.38, 4.98, 35.26], [1.02, 8.66, 34.94], [-0.18, 2.49, 34.76], [-3.1, 6.92, 34.1], [-0.97, 8.16, 33.53], [-2.1, 3.03, 33.27], [3.54, 5.02, 33.07], [0.77, 4.71, 32.82], [-2.23, 5.31, 32.21], [0.37, 0.71, 31.89], [2.17, 6.73, 31.83], [-0.35, 6.76, 31.48], [0.56, 3.05, 31.01], [-0.81, 9.31, 31.0], [-3.72, 4.72, 30.04], [-1.84, 3.1, 30.5], [2.35, 3.65, 29.42], [2.79, 6.34, 29.39], [0.64, 7.75, 29.3], [3.73, 6.61, 27.1]], "largest_force_eV_per_A": 0.069}, "notes_on_the_results": {"warnings": ["MgNb₂O₆'s bare levels, and so the dipole, are those of its partly filled plane, and may be far from a real surface's. So may the line-up, where the crystals hardly bond.", "Alone, the slab of Al₆Ge₅ has states deep in its gap, as a face that isn't fully reconstructed does. Its bare levels, the dipole and the work may therefore be far from a real surface's, and so may the line-up where the crystals hardly bond.", "The joined cell has next to no gap in r²SCAN, so the offsets depend on how the states there are filled.", "The joined cell has rearranged, moving an atom of Al in Al₆Ge₅ by 2.1 Å, and another search could end elsewhere.", "The crystals have begun to react or mix, and the values include that. These atoms have lost at least half of their shortest bonds to their own crystal, and are bonded to the other: 1 Al of Al₆Ge₅ (from Ge to O).", "Alone, the slab of Al₆Ge₅ has rearranged, moving an atom of Al by 2.1 Å. Its bare levels are that slab's, and the work is measured against it.", "The joined cell is the search's own, and wasn't started again from the lower bare film, so it may not be the lowest. A lower one would have a higher work, and could have another line-up and dipole.", "The comparison with measurements had each search's own bare slabs and joined cell, so it doesn't test a work that is found this way."]}, "run_times": ["structure search with the learned potential PET-MAD and D3 (174 atoms): 336 s on 16 vCPUs (AMD EPYC).", "r²SCAN+rVV10 potentials and edges of a bulk crystal in our DFT code, 2 runs (22 to 36 atoms): 7 s each on 16 vCPUs (AMD EPYC).", "HSE06 band edges of a bulk crystal in our DFT code, 2 runs (22 to 36 atoms): 8 to 15 s each on 60 vCPUs (AMD EPYC).", "r²SCAN+rVV10 relaxation of a slab in our DFT code, 3 runs (66 to 174 atoms): 78 to 580 s each on 16 vCPUs (Intel Xeon).", "r²SCAN+rVV10 single point of a slab in our DFT code, 3 runs (66 to 174 atoms): 55 to 363 s each on 16 vCPUs (Intel Xeon).", "r²SCAN+rVV10 relaxation of the film that starts from the table's slab in our DFT code (66 atoms): 37 s on 16 vCPUs (Intel Xeon).", "r²SCAN+rVV10 single point of the film that starts from the table's slab in our DFT code (66 atoms): 65 s on 16 vCPUs (Intel Xeon).", "HSE06 band edges of MgNb₂O₆, at listed points and over the zone, in our DFT code (36 atoms): 23 s on 16 vCPUs (AMD EPYC).", "HSE06 band edges of Al₆Ge₅, at listed points and over the zone, in our DFT code (22 atoms): 22 s on 16 vCPUs (AMD EPYC)."]}